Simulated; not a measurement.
{"material": "amorphous Si₇₄Al₁₇Ti₉ oxide", "family": "silicate, aluminate and oxynitride glasses", "design": {"Al": 17, "Mg": 0, "Sr": 0, "La": 0, "Y": 0, "Sc": 0, "Ta": 0, "Ti": 9, "nitrogen": 0}, "nominal_atomic_percent": {"Si": 25.39, "Al": 5.83, "Ti": 3.09, "O": 65.69}, "method": "One small cell of this glass, which a learned potential quenched from the melt. r²SCAN in the DFT code relaxed the atoms without spin, in a cell whose volume the potential had set, and HSE06 was run on the result. A gap lies between a cell's highest filled and lowest empty levels at Γ, so tail and defect states count. The formation energy is from the elements' crystals and O₂ and N₂ molecules, with no correction. The quench is many orders of magnitude faster than any real melt's, and the glass has no hydrogen or pores, so a deposited film may be denser or lighter. This composition may crystallise or unmix when it is really melted.", "check_against_measurements": "None of these values has been checked against measurements.", "atoms_in_the_cell": {"Al": 4, "O": 52, "Si": 20, "Ti": 3}, "shows_crystalline_order": false, "formation_energy_ev_per_atom": -2.956, "r2scan_gap_ev": 3.366, "hse06_gap_ev": 4.725, "relaxation": {"converged": true, "steps": 6, "energy_change_ev": -0.088, "largest_force_left_ev_per_angstrom": 0.038}, "structure_from_the_learned_potential": {"cubic_cell_side_angstrom": 10.561, "positions_angstrom": {"Al": [[6.729, 0.602, 3.302], [3.494, 2.634, 1.212], [0.998, 2.787, 9.638], [1.617, 5.168, 0.147]], "O": [[6.997, 8.362, 6.302], [1.378, 4.434, 8.991], [3.408, 5.449, 7.617], [4.64, 2.581, 10.449], [1.862, 8.935, 9.387], [5.571, 10.325, 2.301], [5.86, 1.983, 4.385], [0.348, 1.264, 5.109], [2.493, 6.665, 0.159], [9.527, 7.871, 0.409], [10.368, 9.418, 4.361], [9.196, 3.109, 1.398], [8.995, 6.39, 7.453], [4.586, 7.966, 5.111], [3.78, 9.122, 0.564], [0.092, 5.509, 0.859], [5.835, 6.033, 2.335], [1.955, 3.327, 0.486], [8.323, 0.505, 4.138], [7.356, 1.648, 1.953], [5.987, 6.257, 7.725], [3.518, 6.334, 3.393], [10.329, 0.73, 2.502], [7.181, 3.42, 6.111], [8.473, 1.656, 7.81], [3.572, 1.102, 5.618], [4.153, 7.57, 9.024], [10.143, 10.125, 8.432], [5.289, 4.609, 4.487], [0.558, 7.959, 7.362], [4.013, 3.964, 2.263], [7.656, 8.413, 9.156], [3.387, 9.105, 3.055], [6.601, 3.235, 8.741], [0.865, 5.439, 6.7], [2.308, 3.219, 6.713], [7.015, 8.116, 1.106], [8.473, 6.329, 2.271], [6.885, 8.015, 3.722], [8.463, 10.295, 0.353], [4.953, 5.08, 9.756], [1.821, 10.346, 7.129], [7.502, 3.799, 3.415], [1.905, 7.856, 4.72], [0.276, 7.438, 2.661], [0.646, 1.958, 8.02], [5.853, 10.22, 4.902], [10.047, 6.975, 5.144], [6.765, 3.959, 0.736], [10.109, 1.728, 10.055], [3.301, 0.97, 1.746], [5.922, 1.348, 6.972]], "Si": [[9.894, 6.739, 1.533], [9.85, 1.145, 8.5], [5.154, 1.001, 5.59], [2.025, 4.625, 7.443], [7.037, 7.102, 2.368], [6.481, 3.533, 4.639], [7.065, 2.43, 7.431], [7.678, 3.278, 1.874], [4.035, 10.082, 1.883], [8.164, 8.711, 0.111], [9.943, 0.383, 4.077], [4.631, 5.198, 3.068], [0.373, 7.936, 4.187], [4.594, 6.089, 8.536], [3.048, 8.074, 10.129], [6.08, 8.572, 5.009], [10.401, 6.682, 6.694], [5.726, 3.677, 10.057], [0.996, 9.322, 8.078], [3.359, 7.825, 4.026]], "Ti": [[9.205, 1.22, 1.192], [7.444, 7.327, 7.718], [1.781, 1.429, 6.28]]}}, "structure_relaxed_by_dft": {"cubic_cell_side_angstrom": 10.561, "positions_angstrom": {"Al": [[6.754, 0.584, 3.309], [3.486, 2.607, 1.221], [0.972, 2.816, 9.619], [1.631, 5.182, 0.16]], "O": [[6.987, 8.377, 6.309], [1.355, 4.454, 8.986], [3.398, 5.468, 7.639], [4.624, 2.545, 10.452], [1.893, 8.933, 9.363], [5.583, 10.345, 2.293], [5.849, 1.972, 4.379], [0.37, 1.29, 5.113], [2.503, 6.673, 0.146], [9.513, 7.836, 0.397], [10.399, 9.443, 4.338], [9.189, 3.124, 1.4], [8.977, 6.424, 7.426], [4.578, 7.927, 5.125], [3.803, 9.123, 0.557], [0.105, 5.504, 0.881], [5.845, 6.019, 2.343], [1.955, 3.316, 0.468], [8.33, 0.509, 4.192], [7.401, 1.628, 1.966], [6.018, 6.223, 7.744], [3.508, 6.323, 3.376], [10.302, 0.782, 2.525], [7.164, 3.412, 6.113], [8.481, 1.661, 7.806], [3.571, 1.094, 5.604], [4.197, 7.573, 9.029], [10.154, 10.137, 8.461], [5.274, 4.599, 4.496], [0.543, 7.987, 7.345], [4.029, 3.959, 2.245], [7.644, 8.406, 9.168], [3.421, 9.087, 3.05], [6.572, 3.195, 8.736], [0.862, 5.477, 6.687], [2.29, 3.248, 6.701], [7.007, 8.118, 1.116], [8.486, 6.349, 2.298], [6.87, 8.015, 3.727], [8.492, 10.267, 0.407], [4.935, 5.048, 9.749], [1.791, 10.369, 7.11], [7.472, 3.782, 3.408], [1.912, 7.853, 4.719], [0.298, 7.458, 2.641], [0.648, 1.963, 8.014], [5.832, 10.202, 4.889], [10.044, 7.008, 5.12], [6.748, 3.915, 0.73], [10.104, 1.757, 10.047], [3.287, 0.95, 1.759], [5.925, 1.321, 6.958]], "Si": [[9.901, 6.739, 1.542], [9.854, 1.152, 8.502], [5.15, 0.984, 5.574], [2.015, 4.653, 7.441], [7.038, 7.101, 2.374], [6.465, 3.525, 4.643], [7.055, 2.409, 7.426], [7.668, 3.265, 1.877], [4.047, 10.078, 1.884], [8.161, 8.7, 0.122], [9.946, 0.402, 4.097], [4.631, 5.192, 3.07], [0.39, 7.951, 4.166], [4.61, 6.084, 8.543], [3.079, 8.075, 10.12], [6.059, 8.554, 5.014], [10.383, 6.711, 6.669], [5.702, 3.643, 10.059], [0.999, 9.332, 8.081], [3.363, 7.811, 4.022]], "Ti": [[9.214, 1.239, 1.197], [7.43, 7.346, 7.722], [1.801, 1.452, 6.283]]}}, "run_times": ["a learned potential's quench at 7 K/ps in LAMMPS, 4 melts to a run, 4 runs (399 to 402 atoms): 2,971 to 3,093 s each on 4 vCPUs (AMD EPYC).", "a learned potential's quench of 6 small cells in LAMMPS (79 atoms): 183 s on 4 vCPUs (AMD EPYC).", "r²SCAN relaxation, 6 runs (79 to 81 atoms): 36 to 83 s each on 16 vCPUs (Intel Xeon).", "r²SCAN single point, 6 runs (79 to 81 atoms): 12 to 23 s each on 16 vCPUs (Intel Xeon).", "HSE06 single point, 6 runs (79 to 81 atoms): 16 to 39 s each on 16 vCPUs (Intel Xeon)."]}